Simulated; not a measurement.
{"material": "Fm-3m Rh₂P(111) on Pnma YF₃(101)", "family": "metals on semiconductors and insulators", "design": {"substrate": "YF3", "film": "Rh2P", "fit": 1}, "method": "One abrupt interface between two stoichiometric slabs in vacuum, at 0 K, with the film strained to the substrate. Indices are on the axes of each space group's standard setting. Each crystal was relaxed beforehand in r²SCAN+rVV10 in VASP. The learned potential PET-MAD ranked its faces and endings, and with D3 chose the arrangement, and but for magnetic metals and some other magnets set the film's thinning and inner displacements and each slab's far face, which DFT holds as they are. r²SCAN+rVV10 in our DFT code (PAW, 480 eV, dipole correction) relaxed up to 6 Å on each side of the interface, and the same atoms of each slab alone, for up to three pairs of endings. The values are those of the pair with the highest work of separation less the cost of its two cuts, which is the potential's less what the bare slabs gain in DFT. Band edges are those of the unstrained bulk crystals in HSE06, plus any spin–orbit shift from r²SCAN in VASP, lined up by the atoms' potentials in each slab's middle, and followed to the interface along any field there.", "check_against_measurements": {"summary": "The barriers were compared with published measurements on 249 pairs, whatever face was measured and with a pair's two barriers related by its measured gap, and were 0.45 eV off for electrons and 0.53 for holes (root mean square), with the largest misses on wide gaps. Their differences between two substrates under one metal beat predicting none, though for electrons only narrowly without the gaps of over 5 eV, but those between two metals on one substrate didn't: they were 0.44 eV off against 0.38, though 70% of those measured at 0.2 eV or more had the right sign. The works were compared with those of 62 pairs, mostly from liquid drops on ceramics or glass and then raised by 28% (the median by which the solid metals' calculated surface energies exceed their liquids' measured surface tensions), and were 0.76 J/m² too high on average, most of all on nitrides, SiC and diamond, and their differences were worse than predicting none (1.04 against 0.54 J/m²). The dipole is unchecked. Where two metals' barriers were calculated to differ by 0.65 eV or more, the measured difference was typically a third of that, so a ranking of metals is the calculation's, and may not hold in real contacts. The 25 electron barriers that were calculated at 0.6 eV or less, with 1.5 eV or more for holes, were 0.5 eV too low on average. About a fifth of the library was added after this comparison: most of its magnets, ordered alloys and semimetals, every crystal of over 24 atoms, and those with Pr, Nd or a noble gas. Eleven electron barriers with those metals, seven of them Cr's, were then 0.77 eV off, or 0.43 without Cr on BN, which was 2.2 eV too low. Three more were stopped unfinished.", "properties": {"electron barrier": {"bar": "missed, with an error in a change of substrate of 0.63 eV, against a bar of 0.40 and 1.31 for predicting no change", "least_change_taken_as_resolved": "0.65 eV"}, "hole barrier": {"bar": "missed, with an error in a change of substrate of 0.80 eV, against a bar of 0.40 and 1.71 for predicting no change", "least_change_taken_as_resolved": "0.8 eV"}}, "failed": {"a barrier's change between two metals on one substrate": "an error of 0.44 eV, against a bar of 0.40 and 0.38 for predicting no change", "work of separation": "an error in a change of 1.04 J/m², against a bar of 0.45 and 0.54 for predicting no change"}}, "known_limit": "Against measurements of liquid metals on crystals with a gap, this method's works of separation did worse than predicting no change. They are those of ideal, clean faces, and can be many times the measured ones, above all on diamond, SiC and nitrides.", "warnings": ["Nothing tests how far the two crystals would react in time, or whether this interface could be grown. Other faces, endings or oxygen contents can give very different values."], "caution": "Some of these results are doubtful; see the notes after them.", "substrate": {"formula": "YF3", "space_group": "Pnma", "lattice_lengths_A": [6.37, 6.835, 4.34], "face": "(101)", "cells_in_the_ending": 1, "outer_planes_before_relaxing": "F, F at 0.6 Å, F₂ at 1.0 Å, Y at 1.3 Å (the cut goes through a plane of F₂, and leaves it partly filled, with F)", "on_the_relaxed_bare_face": "each element's outermost atom lies at a depth of 0.0 Å for F and 1.3 Å for Y", "hse06_gap_eV": 10.31, "r2scan_rvv10_gap_without_spin_orbit_coupling_eV": 8.72, "spin_orbit_coupling_included": true, "bare_ionisation_energy_eV": 10.91, "bare_electron_affinity_eV": 0.59}, "film": {"formula": "Rh2P", "space_group": "Fm-3m", "lattice_lengths_A": [5.498, 5.498, 5.498], "face": "(111)", "cells_in_the_ending": 1, "outer_planes_before_relaxing": "Rh, P at 0.8 Å, Rh at 1.6 Å", "on_the_relaxed_bare_face": "each element's outermost atom lies at a depth of 0.0 Å for Rh and 0.7 Å for P", "note": "The lattice lengths are the unstrained crystal's, and the bare levels the strained film's.", "bare_work_function_eV": 4.68}, "fit": "4 cells of Rh₂P(111) on 1 of YF₃(101), with [1-21] along [010], in 52.7 Å² and 144 atoms; the film is strained by +1.5% and −0.9% in the plane and −0.2% along its normal", "values": {"electron_barrier_eV": 3.65, "hole_barrier_eV": 6.67, "work_of_separation_J_per_m2": 0.48, "shortest_distance_across_A": 2.32, "interface_dipole_eV": 0.44}, "standard_errors": {}, "definitions": {"electron_barrier_eV": "The substrate's conduction edge less the Fermi level.", "hole_barrier_eV": "The Fermi level less the substrate's valence edge.", "work_of_separation_J_per_m2": "The energy to part the interface into two relaxed slabs, with the film still strained.", "shortest_distance_across_A": "The shortest distance between an atom of the substrate and one of the film.", "interface_dipole_eV": "How far joining raises the film's levels against the substrate's, from where a common vacuum level puts them."}, "search": ["the learned potential PET-MAD, with D3's dispersion, relaxed 32 placings, and has a work of separation of 0.57 J/m² for this one", "YF₃ ends, before relaxing and in one cell of its face, in F, F at 0.6 Å, F₂ at 1.0 Å, Y at 1.3 Å (the cut goes through a plane of F₂, and leaves it partly filled, with F)", "Rh₂P ends, before relaxing and in one cell of its face, in Rh, P at 0.8 Å, Rh at 1.6 Å"], "other_endings": [], "bonding": "shortest distance across 2.32 Å (Rh–F, the film's atom first); contacts within 1.17 times their covalent radii and 0.7 Å of both atoms' shortest: Rh–F 1.9 per nm² at 2.32 Å, Rh–Y 1.9 per nm² at 3.50 Å", "structure": {"cell_A": [[6.835, 0.0, 0.0], [0.0, 7.708, 0.0], [0.0, 0.0, 48.0]], "symbols": "F F F F Y Y F F F F Y Y F F F F F F F F Y Y F F F F Y Y F F F F F F F F Y Y F F F F Y Y F F F F F F F F Y Y F F F F Y Y F F F F F F F F Y Y F F F F Y Y F F F F F F F F Y Y F F F F Y Y F F F F Rh P Rh Rh P Rh Rh P Rh Rh P Rh Rh P Rh Rh P Rh Rh P Rh Rh P Rh Rh P Rh Rh P Rh Rh P Rh Rh P Rh Rh P Rh Rh P Rh Rh P Rh Rh P Rh", "substrate_atoms": 96, "positions_from_the_learned_potential_A": [[1.71, 5.77, 6.79], [1.71, 2.04, 7.33], [3.79, 0.32, 7.55], [6.47, 0.32, 7.55], [1.71, 4.05, 8.13], [1.71, 7.63, 8.22], [3.89, 3.42, 8.34], [6.36, 3.42, 8.34], [3.09, 5.75, 8.91], [0.33, 5.75, 8.91], [5.13, 1.41, 8.9], [5.13, 4.99, 9.52], [2.98, 1.25, 9.74], [0.44, 1.25, 9.74], [5.13, 7.21, 10.13], [1.71, 3.67, 10.32], [5.13, 2.98, 10.69], [1.71, 7.03, 11.01], [3.86, 5.31, 11.35], [6.39, 5.31, 11.35], [1.71, 1.48, 11.61], [1.71, 5.08, 12.13], [3.86, 0.91, 12.16], [6.39, 0.91, 12.16], [2.99, 3.23, 12.53], [0.43, 3.23, 12.53], [5.13, 6.76, 12.6], [5.13, 2.6, 13.05], [2.99, 6.51, 13.37], [0.43, 6.51, 13.37], [5.13, 4.8, 13.77], [1.71, 1.16, 13.92], [5.13, 0.53, 14.38], [1.71, 4.6, 14.53], [3.85, 2.89, 14.92], [6.4, 2.89, 14.92], [1.71, 6.79, 15.25], [1.71, 2.63, 15.7], [3.85, 6.17, 15.77], [6.4, 6.17, 15.77], [2.99, 0.78, 16.11], [0.43, 0.78, 16.11], [5.13, 4.32, 16.19], [5.13, 0.16, 16.64], [2.99, 4.06, 16.96], [0.43, 4.06, 16.96], [5.13, 2.35, 17.35], [1.71, 6.43, 17.5], [5.13, 5.79, 17.96], [1.71, 2.16, 18.11], [3.85, 0.45, 18.51], [6.4, 0.45, 18.51], [1.71, 4.35, 18.83], [1.71, 0.19, 19.28], [3.85, 3.72, 19.35], [6.4, 3.72, 19.35], [2.99, 6.05, 19.7], [0.43, 6.05, 19.7], [5.13, 1.88, 19.77], [5.13, 5.42, 20.22], [2.99, 1.62, 20.55], [0.43, 1.62, 20.55], [5.13, 7.62, 20.94], [1.71, 3.98, 21.09], [5.13, 3.35, 21.55], [1.71, 7.42, 21.7], [3.85, 5.71, 22.1], [6.4, 5.71, 22.1], [1.71, 1.91, 22.42], [1.71, 5.46, 22.81], [3.85, 1.31, 22.99], [6.41, 1.31, 22.99], [2.97, 3.62, 23.31], [0.45, 3.62, 23.31], [5.13, 7.15, 23.34], [5.12, 3.04, 23.8], [2.98, 6.89, 24.12], [0.44, 6.89, 24.11], [5.14, 5.2, 24.57], [1.71, 1.53, 24.79], [5.12, 0.82, 25.21], [1.71, 5.02, 25.39], [3.84, 3.24, 25.7], [6.42, 3.22, 25.67], [1.71, 7.25, 25.93], [1.71, 3.09, 26.54], [3.73, 6.53, 26.58], [6.51, 6.53, 26.57], [2.95, 1.15, 27.14], [0.47, 1.14, 27.14], [5.15, 4.63, 27.01], [5.12, 0.51, 27.41], [3.08, 4.24, 27.88], [0.38, 4.26, 27.84], [5.17, 2.6, 28.04], [5.1, 6.26, 28.56], [4.33, 6.38, 41.21], [2.04, 6.38, 40.49], [3.18, 0.6, 39.68], [2.01, 6.38, 38.12], [3.14, 0.6, 37.33], [4.28, 6.38, 36.56], [3.11, 0.6, 34.98], [4.25, 6.38, 34.19], [1.97, 6.38, 33.4], [4.23, 6.36, 31.84], [1.94, 6.37, 31.04], [3.08, 0.6, 30.33], [4.33, 2.53, 41.21], [2.04, 2.53, 40.49], [3.18, 4.46, 39.68], [2.01, 2.53, 38.12], [3.14, 4.46, 37.33], [4.28, 2.53, 36.56], [3.11, 4.46, 34.98], [4.25, 2.53, 34.2], [1.97, 2.53, 33.41], [4.22, 2.54, 31.84], [1.92, 2.53, 31.03], [3.04, 4.45, 30.26], [0.91, 0.6, 41.21], [5.46, 0.6, 40.49], [6.6, 2.53, 39.68], [5.43, 0.6, 38.12], [6.56, 2.53, 37.33], [0.86, 0.6, 36.56], [6.53, 2.52, 34.98], [0.83, 0.6, 34.19], [5.38, 0.6, 33.4], [0.8, 0.6, 31.85], [5.36, 0.61, 31.02], [6.5, 2.51, 30.26], [0.91, 4.45, 41.21], [5.46, 4.46, 40.49], [6.6, 6.38, 39.68], [5.43, 4.46, 38.12], [6.56, 6.38, 37.33], [0.86, 4.46, 36.56], [6.53, 6.38, 34.97], [0.84, 4.45, 34.2], [5.39, 4.45, 33.43], [0.8, 4.45, 31.85], [5.36, 4.44, 31.08], [6.55, 6.41, 30.29]], "relaxed_positions_A": [[1.71, 5.77, 6.79], [1.71, 2.04, 7.33], [3.79, 0.32, 7.55], [6.47, 0.32, 7.55], [1.71, 4.05, 8.13], [1.71, 7.63, 8.22], [3.89, 3.42, 8.34], [6.36, 3.42, 8.34], [3.09, 5.75, 8.91], [0.33, 5.75, 8.91], [5.13, 1.41, 8.9], [5.13, 4.99, 9.52], [2.98, 1.25, 9.74], [0.44, 1.25, 9.74], [5.13, 7.21, 10.13], [1.71, 3.67, 10.32], [5.13, 2.98, 10.69], [1.71, 7.03, 11.01], [3.86, 5.31, 11.35], [6.39, 5.31, 11.35], [1.71, 1.48, 11.61], [1.71, 5.08, 12.13], [3.86, 0.91, 12.16], [6.39, 0.91, 12.16], [2.99, 3.23, 12.53], [0.43, 3.23, 12.53], [5.13, 6.76, 12.6], [5.13, 2.6, 13.05], [2.99, 6.51, 13.37], [0.43, 6.51, 13.37], [5.13, 4.8, 13.77], [1.71, 1.16, 13.92], [5.13, 0.53, 14.38], [1.71, 4.6, 14.53], [3.85, 2.89, 14.92], [6.4, 2.89, 14.92], [1.71, 6.79, 15.25], [1.71, 2.63, 15.7], [3.85, 6.17, 15.77], [6.4, 6.17, 15.77], [2.99, 0.78, 16.11], [0.43, 0.78, 16.11], [5.13, 4.32, 16.19], [5.13, 0.16, 16.64], [2.99, 4.06, 16.96], [0.43, 4.06, 16.96], [5.13, 2.35, 17.35], [1.71, 6.43, 17.5], [5.13, 5.79, 17.96], [1.71, 2.16, 18.11], [3.85, 0.45, 18.51], [6.4, 0.45, 18.51], [1.71, 4.35, 18.83], [1.71, 0.19, 19.28], [3.85, 3.72, 19.35], [6.4, 3.72, 19.35], [2.99, 6.05, 19.7], [0.43, 6.05, 19.7], [5.13, 1.88, 19.77], [5.13, 5.42, 20.22], [2.99, 1.62, 20.55], [0.43, 1.62, 20.55], [5.13, 7.62, 20.94], [1.71, 3.98, 21.09], [5.13, 3.35, 21.55], [1.71, 7.42, 21.7], [3.85, 5.71, 22.1], [6.4, 5.71, 22.1], [1.71, 1.91, 22.42], [1.71, 5.45, 22.86], [3.84, 1.29, 22.96], [6.4, 1.28, 22.96], [2.98, 3.6, 23.28], [0.44, 3.6, 23.28], [5.12, 7.14, 23.37], [5.12, 2.99, 23.82], [2.97, 6.9, 24.1], [0.44, 6.89, 24.11], [5.13, 5.18, 24.53], [1.7, 1.52, 24.76], [5.12, 0.83, 25.18], [1.7, 5.01, 25.33], [3.82, 3.24, 25.65], [6.43, 3.23, 25.64], [1.7, 7.24, 25.95], [1.7, 3.08, 26.54], [3.74, 6.53, 26.52], [6.49, 6.52, 26.55], [2.94, 1.15, 27.08], [0.45, 1.14, 27.08], [5.14, 4.61, 26.99], [5.11, 0.48, 27.45], [3.07, 4.25, 27.82], [0.35, 4.24, 27.81], [5.13, 2.58, 27.96], [5.07, 6.23, 28.54], [4.39, 6.39, 41.19], [2.11, 6.39, 40.48], [3.24, 0.61, 39.67], [2.07, 6.4, 38.11], [3.2, 0.62, 37.32], [4.34, 6.4, 36.54], [3.17, 0.61, 34.96], [4.31, 6.4, 34.18], [2.03, 6.4, 33.39], [4.29, 6.38, 31.81], [1.99, 6.39, 31.03], [3.12, 0.62, 30.33], [4.39, 2.54, 41.19], [2.11, 2.54, 40.48], [3.24, 4.47, 39.67], [2.07, 2.54, 38.11], [3.2, 4.47, 37.32], [4.34, 2.54, 36.54], [3.17, 4.47, 34.95], [4.31, 2.54, 34.18], [2.03, 2.54, 33.39], [4.28, 2.56, 31.81], [1.97, 2.55, 31.03], [3.07, 4.47, 30.27], [0.98, 0.61, 41.19], [5.52, 0.61, 40.48], [6.66, 2.54, 39.67], [5.49, 0.61, 38.11], [6.62, 2.54, 37.32], [0.92, 0.61, 36.54], [6.6, 2.54, 34.95], [0.89, 0.62, 34.17], [5.43, 0.61, 33.39], [0.83, 0.63, 31.83], [5.4, 0.62, 31.0], [6.56, 2.52, 30.24], [0.98, 4.47, 41.19], [5.52, 4.47, 40.48], [6.66, 6.39, 39.67], [5.49, 4.47, 38.11], [6.62, 6.4, 37.32], [0.92, 4.47, 36.54], [6.6, 6.4, 34.95], [0.89, 4.47, 34.19], [5.45, 4.47, 33.42], [0.83, 4.46, 31.84], [5.4, 4.46, 31.07], [6.61, 6.43, 30.26]], "largest_force_eV_per_A": 0.059}, "notes_on_the_results": {"warnings": ["YF₃'s bare levels, and so the dipole, are those of its partly filled plane, and may be far from a real surface's. So may the line-up, where the crystals hardly bond."]}, "run_times": ["structure search with the learned potential PET-MAD and D3 (144 atoms): 475 s on 16 vCPUs (AMD EPYC).", "r²SCAN+rVV10 potentials and edges of a bulk crystal in our DFT code (16 atoms): 5 s on 16 vCPUs (AMD EPYC).", "HSE06 band edges of a bulk crystal in our DFT code (16 atoms): 9 s on 16 vCPUs (Intel Xeon).", "r²SCAN+rVV10 relaxation of a slab in our DFT code, 3 runs (48 to 144 atoms): 25 to 194 s each on 16 vCPUs (AMD EPYC).", "r²SCAN+rVV10 single point of a slab in our DFT code, 3 runs (48 to 144 atoms): 68 to 414 s each on 16 vCPUs (AMD EPYC)."]}